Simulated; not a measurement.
{"what": "One Ar atom of 25 eV hits β-Si₃N₄(0001) with 6.0 NH₂ and 6.0 NH per nm², after adding 2.7 HCl per nm², along the normal, as an ion from a plasma would", "aimed_at": "point 1 of an evenly scattered sequence", "series": "Other records change one of the energy, the projectile, the angle, the aim and the surface.", "method": "Born–Oppenheimer dynamics on r²SCAN forces from plane-wave PAW DFT in VASP, at a cutoff of 400 eV, with the PAW files Si_GW, N_GW_new, H_GW, Cl_h and Ar_GW, the Γ point, Gaussian smearing of 0.08 eV and no dipole correction. Our script moved the atoms by velocity Verlet, with a varying time step. The slab was relaxed in r²SCAN, to forces of 0.03 eV/Å, and starts at rest, with no thermal or zero-point motion. The Ar arrives as a neutral atom with 25 eV far from the surface, and stands for an ion that has been neutralised on its way in. The atoms at the slab's back are on weak springs, with friction and a mass of at least 16 daltons, so that they take up the shock as a deep solid would. Atoms over 4.9 Å to the side of the first contact have a weaker friction, which takes up what would have spread sideways, unless the projectile has touched them or they're off their sites. Spin-polarised states are tried as atoms come loose. They're also tried every 70 steps while a bond is broken. From 233 fs on, up to 32 more trials come every four steps while a recoil of B, C, N, O, S, Se, Mo or W that has been torn from its bonds has no moment, or has come back with a high spin (when a lower one is tried), and up to 20 of them every ten steps while a bond is broken and there's no spin. A torn recoil counts as loose. If a trial's state is lower, and the atom or group that gains the moment is loose, that gets the difference back as motion, having been pulled back by too high a state. Otherwise the difference is lost. Whatever comes clear of the slab is taken out of the cell, and its energy is corrected for the rest of its way by calculating it and the slab apart. The run ends 60 fs after the last atom had 1 eV or was on its way out, or at a limit of time or steps. It goes on for up to 510 fs after the hardest collision while a halogen, or a projectile heavier than He, is driven in and most of the energy is potential, since it may then rebound. If a bond has changed, an atom other than H is over 2 Å from its place, or the slab has gained or lost an atom, it's then relaxed with its back held, which is a sudden quench.", "surface": "The slab was cut from the bulk crystal, with five atomic planes. Its lowest layers are held at the bulk's places, and their cut bonds are capped with H. Its top was annealed with the learned potential PET-MAD-S 1.6, and r²SCAN+rVV10 then chose among several forms. The crystal's own narrow channels run straight through the slab, to its held back. The modified layer is the lowest of 6,418 structures that a search on learned potentials tried, of which r²SCAN+rVV10 in our DFT code relaxed and ranked the best. It needn't be the form that a plasma leaves. The cell is Si₄₅Cl₄N₆₉H₄₉, over 150 Å², and 12.8 Å thick. Here only 60 atoms count as its back, and the rest are free. Before the impact, as judged by distance, 1 of the cell's 4 Cl atoms are already bonded to the host (as 1 SiCl), and these molecules or ions lie loose on it: 3 Cl and 1 NH₄.", "known_errors": "This is one trajectory, and no yield or mean. The first collision changes smoothly with the aim and the energy, but what leaves and what damage stays can change wholly with a shift of a few tenths of an Å, as a real surface's vibrations would bring. The surface is undamaged, where one under a plasma is soon disordered. The electrons stay in their ground state, so an ion's neutralisation energy and any heating of the electrons are left out. Along the part of its path that lies no more than 1 Å outside the slab, Lindhard and Scharff's formula puts the projectile's loss to them at 3.1 eV (12% of its energy), which is only a rough guide for so slow an atom, and ignores the slab's gap, which should lessen it. The usual cells' sizes and frictions were tested with the learned potential NEP89 and a ZBL repulsion, on 780 impacts of Ar at 25 to 75 eV on 13 surfaces, against cells of about 800 to 1,500 atoms, which for the amorphous ones were wider but no deeper. The projectile's fate was the same in 97%, and the energy that it kept differed by a mean 0.4% of the impact's. Where either cell lost an atom off its top, both lost as many in about 70%. The counts of broken bonds differed by 28% of their mean. This sort of impact hasn't been checked against measurements.", "doubts": ["Some of these results are doubtful; see the notes after them."], "depths": "Depths count down from the host's top, which is the highest atom of its own elements in the slab at rest, outside any loose molecule, and are negative above that. Bonds are judged by distance.", "first_atoms_near_the_line_of_flight_in_r²SCAN": [{"atom": "Cl", "depth_Å": -1.86, "off_the_line_by_Å": 1.67, "bonded_to": "nothing", "its_shortest_bond_Å": 2.02}, {"atom": "H", "depth_Å": -0.5, "off_the_line_by_Å": 1.51, "bonded_to": "1 N", "its_shortest_bond_Å": 1.06, "Bader_charge_e": 0.55}, {"atom": "H", "depth_Å": 0.67, "off_the_line_by_Å": 1.85, "bonded_to": "1 N", "its_shortest_bond_Å": 1.02, "Bader_charge_e": 0.5}, {"atom": "H", "depth_Å": 0.89, "off_the_line_by_Å": 1.66, "bonded_to": "1 N", "its_shortest_bond_Å": 1.03, "Bader_charge_e": 0.49}], "outcome_in_r²SCAN": "The Ar is reflected, and keeps 5.70 eV (22.8% of its energy). Nothing else leaves within 366 fs. No bond is left broken or new.", "the_trajectory_in_r²SCAN": {"fs": 366, "steps": 400, "the_projectile's_greatest_depth_Å": 1.3, "its_closest_approaches_Å": {"Cl": 2.07, "H": 1.6, "N": 1.96, "Si": 2.41}, "what_came_clear": [{"what": "Ar", "through": "the top", "clear_after_fs": 211, "kinetic_energy_far_away_eV": 5.7, "degrees_from_the_normal": 25, "turned_by_degrees": 155, "cost_of_the_rest_of_its_way_when_taken_out_eV": 0.04}], "greatest_kinetic_energy_of_one_of_the_slab's_atoms_eV": {"Si": {"in_the_trajectory": 0.96, "from_a_head-on_collision_of_two_free_atoms": 24.24}, "N": {"in_the_trajectory": 3.46, "from_a_head-on_collision_of_two_free_atoms": 19.22}, "H": {"in_the_trajectory": 1.33, "from_a_head-on_collision_of_two_free_atoms": 2.4}, "Cl": {"in_the_trajectory": 4.12, "from_a_head-on_collision_of_two_free_atoms": 24.91}}, "where_the_energy_is_at_the_end_eV": {"the_motion_of_all_that_left": 5.7, "the_motion_of_all_that_stayed": 4.49, "potential_energy": 4.92, "taken_up_by_friction": 10.27, "lost_by_the_total's_error": -0.38}, "some_steps": {"columns": ["fs", "the projectile's depth, Å", "its kinetic energy, eV", "its nearest atom, Å", "the slab's kinetic energy, eV", "the potential energy, eV"], "rows": [[1.2, -5.16, 25.01, "H 3.69", 0.0, -0.01], [7.1, -4.51, 24.92, "Cl 3.14", 0.0, 0.08], [13.0, -3.86, 24.32, "Cl 2.62", 0.01, 0.66], [19.0, -3.22, 22.24, "Cl 2.21", 0.18, 2.56], [25.2, -2.61, 19.48, "Cl 2.07", 1.43, 4.09], [31.8, -2.0, 19.29, "Cl 2.31", 3.55, 2.11], [38.5, -1.4, 19.58, "H 2.23", 4.16, 1.19], [45.2, -0.82, 18.6, "H 1.96", 3.71, 2.59], [57.8, 0.14, 9.88, "H 1.82", 5.92, 9.08], [60.4, 0.3, 7.9, "N 1.96", 7.14, 9.84], [125.4, 0.72, 2.58, "H 1.80", 6.77, 13.68], [165.8, -0.98, 5.47, "H 2.54", 7.15, 8.83], [201.1, -2.65, 5.75, "H 3.11", 7.21, 6.87], [241.1, null, null, null, 5.52, 7.1], [362.0, null, null, null, 4.25, 5.23]]}}, "the_hardest_collision": {"about": "The step with the greatest force on the projectile, before anything had left. Its potential energy counts from the slab at rest and the projectile far away, and is a single point in each method on r²SCAN's structures.", "fs": 57.8, "depth_Å": 0.14, "nearest_atom": "H", "distance_Å": 1.82, "r²SCAN_force_eV_per_Å": 12.7, "the_projectile's_kinetic_energy_eV": 9.88, "potential_energy_eV": {"r²SCAN": 9.08, "r²SCAN+rVV10": 8.85, "PBEsol": 8.44, "RPBE": 9.95}, "the_methods'_spread": "1.51 eV, which is 6% of the impact's energy"}, "starting_structure": {"about": "36 atoms at and beneath the first contact, relaxed in r²SCAN. All places are in Cartesian Å, with x and y from the aim, and z from the host's top. The line of flight crosses x = y = 0 at z = 6.32.", "cell": [[-6.579, 11.395, 0.0], [-6.579, -11.395, 0.0], [0.0, 0.0, 26.8]], "r²SCAN_gap_on_these_k-points_eV": 4.69, "atoms": ["H -0.64 2.83 2.88", "Cl 0.55 1.58 1.86", "H 0.07 -3.18 0.78", "H 3.48 0.35 0.71", "H -2.60 1.35 0.70", "H 1.22 3.90 0.63", "H -0.96 1.17 0.50", "H 2.48 1.63 0.40", "Cl -3.53 -2.68 0.35", "H 1.56 -2.73 0.16", "N -1.88 1.03 0.00", "N 3.12 0.96 -0.01", "N 0.77 4.55 -0.01", "N 0.59 -2.95 -0.06", "H -2.00 0.02 -0.21", "H 0.86 1.63 -0.67", "H 2.36 -1.05 -0.84", "H -0.72 -1.49 -0.89", "N -1.52 3.51 -1.32", "N -1.50 -4.10 -1.36", "Si 0.22 3.75 -1.43", "Si 4.02 1.08 -1.45", "Si 0.21 -3.86 -1.46", "Si -2.53 -2.74 -1.48", "N -1.52 -1.35 -1.52", "Si -2.19 1.96 -1.52", "N 0.87 2.18 -1.53", "N 2.72 -1.71 -1.54", "N -3.87 2.11 -1.55", "N 0.69 -0.29 -2.83", "Si 1.38 1.30 -2.91", "Si -1.03 -0.49 -2.93", "Si 1.72 -1.68 -2.92", "N 0.71 -3.09 -2.93", "N 3.09 1.13 -2.93", "N -1.74 1.09 -2.93"]}, "notes_on_the_results": {"doubts": ["The run reached its limit of steps at 366 fs, while an atom was still fast or loose or might rebound, so more might yet have happened."]}, "run_times": ["r²SCAN relaxation in VASP (167 atoms): 1,066 s on 32 vCPUs (Intel Xeon).", "single points of a free atom or molecule in VASP, in several spin states (r²SCAN) (1 atoms): 32 s on 16 vCPUs (AMD EPYC).", "a leg of a r²SCAN trajectory in VASP, 4 runs (168 atoms): 1,422 to 7,357 s each on 32 vCPUs (Intel Xeon).", "single points in VASP (r²SCAN, r²SCAN+rVV10, PBEsol, RPBE), 2 runs (167 to 168 atoms): 344 to 393 s each on 32 vCPUs (AMD EPYC).", "single points of a free atom or molecule in VASP, in several spin states (r²SCAN, r²SCAN+rVV10, PBEsol, RPBE) (1 atoms): 54 s on 16 vCPUs (AMD EPYC).", "r²SCAN relaxation in VASP, after an impact, 2 runs (167 atoms): 715 to 3,986 s each on 32 vCPUs (AMD EPYC).", "r²SCAN single point in VASP, with Bader's charges by critic2 (167 atoms): 221 s on 32 vCPUs (AMD EPYC)."]}